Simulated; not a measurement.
{"material": "Fd-3m ZnAl₂O₄(110) on F-43m BP(110)", "family": "junctions of semiconductors and insulators", "design": {"substrate": "BP", "film": "ZnAl2O4", "fit": 1}, "method": "One abrupt interface between two stoichiometric slabs in vacuum, at 0 K, with the film strained to the substrate. Indices are on the axes of each space group's standard setting. Each crystal was relaxed beforehand in r²SCAN+rVV10 in VASP. The learned potential PET-MAD ranked its faces and endings, and with D3 chose the arrangement, and but for magnetic metals and some other magnets set the film's thinning and inner displacements and each slab's far face, which DFT holds as they are. r²SCAN+rVV10 in our DFT code (PAW, 480 eV, dipole correction) relaxed up to 6 Å on each side of the interface, and the same atoms of each slab alone, for up to three pairs of endings. The values are those of the pair with the highest work of separation less the cost of its two cuts, which is the potential's less what the bare slabs gain in DFT. Band edges are those of the unstrained bulk crystals in HSE06, plus any spin–orbit shift from r²SCAN in VASP, lined up by the atoms' potentials in each slab's middle, and followed to the interface along any field there.", "check_against_measurements": {"summary": "The valence offsets were compared with published measurements on 103 pairs, whatever face was measured, and the conduction offsets on 40, many of them derived from measured gaps. They were 0.91 and 0.93 eV off (root mean square). Half of the valence offsets were within 0.38 eV, but 19 missed by over 1 eV, and the worst by 3.9 eV. Sorted afterwards, those with a face that is said to be made neutral by a partly filled plane, or with a warning of a field, did no better than predicting no change, and those with a gap of over 6 eV were about 1.2 eV off. The work and the dipole are unchecked. About a fifth of the library was added after this comparison: most of its magnets, ordered alloys and semimetals, every crystal of over 24 atoms, and those with Pr, Nd or a noble gas.", "properties": {"valence offset": {"bar": "missed, with a mean error in a change of 0.92 eV, against a bar of 0.35 and 1.76 for predicting no change", "least_change_taken_as_resolved": "0.95 eV"}, "conduction offset": {"bar": "missed, with a mean error in a change of 0.70 eV, against a bar of 0.35 and 1.42 for predicting no change", "least_change_taken_as_resolved": "0.95 eV"}}}, "known_limit": "Our DFT code often warns that a k-mesh, which is shifted off Γ, lacks the crystal's symmetry. For 107 bulk crystals with that warning, the HSE06 gaps were within 0.1 eV of VASP's. Its effect on the slabs is untested.", "warnings": ["Nothing tests how far the two crystals would react in time, or whether this interface could be grown. Other faces, endings or oxygen contents can give very different values."], "caution": "Some of these results are doubtful; see the notes after them.", "substrate": {"formula": "BP", "space_group": "F-43m", "lattice_lengths_A": [4.527, 4.527, 4.527], "face": "(110)", "cells_in_the_ending": 1, "outer_planes_before_relaxing": "BP, BP at 1.6 Å", "on_the_relaxed_bare_face": "each element's outermost atom lies at a depth of 0.0 Å for P and 0.5 Å for B", "hse06_gap_eV": 1.95, "r2scan_rvv10_gap_without_spin_orbit_coupling_eV": 1.38, "spin_orbit_coupling_included": false, "bare_ionisation_energy_eV": 6.09, "bare_electron_affinity_eV": 4.14}, "film": {"formula": "ZnAl2O4", "space_group": "Fd-3m", "lattice_lengths_A": [8.061, 8.061, 8.061], "face": "(110)", "cells_in_the_ending": 1, "outer_planes_before_relaxing": "AlO, O at 0.3 Å, Zn₂Al₂O₄ at 1.6 Å, Al₂O₂ at 2.9 Å (the cut goes through a plane of Al₂O₂, and leaves it partly filled, with AlO)", "on_the_relaxed_bare_face": "each element's outermost atom lies at a depth of 0.0 Å for O, 0.4 Å for Al and 1.2 Å for Zn", "note": "The lattice lengths are the unstrained crystal's, and the bare levels the strained film's.", "hse06_gap_eV": 6.04, "r2scan_rvv10_gap_without_spin_orbit_coupling_eV": 4.76, "spin_orbit_coupling_included": true, "bare_ionisation_energy_eV": 7.81, "bare_electron_affinity_eV": 1.77}, "fit": "1 cell of ZnAl₂O₄(110) on 3 of BP(110), with [1-10] along [1-1-2], in 43.5 Å² and 182 atoms; the film is strained by −2.7% and −2.7% in the plane and +2.0% along its normal", "values": {"valence_offset_eV": -2.9, "conduction_offset_eV": 1.18, "work_of_separation_J_per_m2": 1.79, "shortest_distance_across_A": 1.45, "interface_dipole_eV": -1.19, "alignment": "straddling (type I), with the lower conduction edge in BP and the higher valence edge in BP"}, "standard_errors": {}, "definitions": {"valence_offset_eV": "The film's valence edge less the substrate's.", "conduction_offset_eV": "The film's conduction edge less the substrate's.", "work_of_separation_J_per_m2": "The energy to part the interface into two relaxed slabs, with the film still strained.", "shortest_distance_across_A": "The shortest distance between an atom of the substrate and one of the film.", "interface_dipole_eV": "How far joining raises the film's levels against the substrate's, from where a common vacuum level puts them."}, "search": ["the learned potential PET-MAD, with D3's dispersion, relaxed 32 placings, and has a work of separation of 1.81 J/m² for this one", "BP ends, before relaxing and in one cell of its face, in BP, BP at 1.6 Å", "ZnAl₂O₄ ends, before relaxing and in one cell of its face, in AlO, O at 0.3 Å, Zn₂Al₂O₄ at 1.6 Å, Al₂O₂ at 2.9 Å (the cut goes through a plane of Al₂O₂, and leaves it partly filled, with AlO)"], "other_endings": [], "bonding": "shortest distance across 1.45 Å (O–B, the film's atom first); contacts within 1.17 times their covalent radii and 0.7 Å of both atoms' shortest: O–B 4.6 per nm² at 1.45–1.54 Å, Al–P 2.3 per nm² at 2.36 Å, Zn–P 2.3 per nm² at 2.63 Å", "structure": {"cell_A": [[3.201, 4.527, 0.0], [-6.402, 4.527, 0.0], [0.0, 0.0, 56.0]], "symbols": "B P B P B P B P B P B P B P B P B P B P B P B P B P B P B P B P B P B P B P B P B P B P B P B P B P B P B P B P B P B P B P B P B P B P B P B P B P B P B P B P B P B P O Al O Zn Zn Al Al O O O O O O Al Al O O Zn Zn Al Al O O O O O O Al Al O O Zn Zn Al Al O O O O O O Al Al O O Zn Zn Al Al O O O O O O Al Al O O Zn Zn Al Al O O O O O O Al Al O O Zn Zn Al Al O O O O O O Al Al O O Zn Zn Al Al O O O O O Al O", "substrate_atoms": 84, "positions_from_the_learned_potential_A": [[-1.6, 6.56, 7.01], [-3.2, 5.61, 6.53], [-3.2, 4.53, 8.25], [-4.8, 3.43, 8.28], [-1.6, 6.79, 9.89], [-3.2, 5.66, 9.87], [-3.2, 4.53, 11.48], [-1.6, 7.92, 11.48], [-1.6, 6.79, 13.08], [-3.2, 5.66, 13.08], [-3.2, 4.53, 14.68], [-4.8, 3.4, 14.68], [-1.6, 6.79, 16.28], [-3.2, 5.66, 16.28], [-3.2, 4.53, 17.88], [-4.8, 3.4, 17.88], [-1.6, 6.79, 19.48], [-3.2, 5.66, 19.48], [-3.2, 4.53, 21.08], [-4.8, 3.4, 21.08], [-1.6, 6.79, 22.7], [-3.2, 5.65, 22.7], [-3.21, 4.52, 24.32], [-1.61, 7.92, 24.31], [-1.63, 6.8, 25.96], [-3.21, 5.64, 25.94], [-3.23, 4.49, 27.59], [-1.64, 7.84, 27.63], [-4.8, 6.56, 7.01], [0.0, 1.09, 6.53], [0.0, 0.0, 8.25], [1.6, 3.43, 8.28], [-4.8, 6.79, 9.89], [0.0, 1.13, 9.87], [0.0, 0.0, 11.48], [1.6, 3.4, 11.48], [1.6, 2.26, 13.08], [-0.0, 1.13, 13.08], [0.0, 0.0, 14.68], [1.6, 3.4, 14.68], [1.6, 2.26, 16.28], [-0.0, 1.13, 16.28], [0.0, 0.0, 17.88], [1.6, 3.4, 17.88], [1.6, 2.26, 19.48], [-0.0, 1.13, 19.48], [0.0, 0.0, 21.08], [1.6, 3.4, 21.08], [-4.8, 6.78, 22.66], [-0.0, 1.13, 22.66], [-3.2, 9.05, 24.24], [1.6, 3.39, 24.24], [-4.8, 6.76, 25.8], [0.0, 1.12, 25.8], [0.0, 0.02, 27.41], [1.59, 3.41, 27.38], [-1.6, 2.03, 7.01], [0.0, 5.61, 6.53], [0.0, 4.53, 8.25], [-1.6, 3.43, 8.28], [-1.6, 2.26, 9.89], [0.0, 5.66, 9.87], [-0.0, 4.53, 11.48], [-1.6, 3.4, 11.48], [-1.6, 2.26, 13.08], [-0.0, 5.66, 13.08], [-0.0, 4.53, 14.68], [-1.6, 3.4, 14.68], [-1.6, 2.26, 16.28], [-0.0, 5.66, 16.28], [-0.0, 4.53, 17.88], [-1.6, 3.4, 17.88], [-1.6, 2.26, 19.48], [-0.0, 5.66, 19.48], [-0.0, 4.53, 21.08], [-1.6, 3.4, 21.08], [-1.6, 2.27, 22.69], [-0.0, 5.67, 22.68], [0.0, 4.54, 24.28], [-1.59, 3.4, 24.3], [-1.57, 2.27, 25.91], [-0.0, 5.74, 25.88], [-0.02, 4.35, 27.13], [-1.56, 3.41, 27.58], [0.42, 2.81, 49.47], [-4.71, 6.42, 48.87], [-3.24, 5.38, 48.91], [-0.66, 3.55, 48.1], [2.47, 4.73, 47.54], [-3.75, 4.19, 47.55], [-2.29, 6.26, 47.55], [-3.84, 7.39, 47.62], [-0.76, 5.41, 47.6], [-5.34, 5.27, 47.63], [-2.44, 3.02, 47.6], [-3.24, 5.38, 46.27], [-1.46, 7.51, 46.51], [0.11, 6.4, 46.33], [-4.74, 6.44, 46.12], [0.17, 2.97, 46.07], [1.6, 5.35, 46.04], [-2.25, 8.07, 44.78], [-2.31, 4.72, 44.71], [0.85, 4.17, 44.78], [-0.74, 1.92, 44.78], [-2.36, 2.84, 44.77], [-5.52, 5.45, 44.74], [-0.56, 5.39, 44.77], [-4.07, 7.5, 44.74], [1.6, 5.35, 43.5], [0.15, 2.98, 43.5], [-4.73, 6.43, 43.31], [0.07, 6.43, 43.31], [-1.45, 7.51, 43.13], [-3.2, 5.35, 43.13], [-0.68, 3.57, 41.86], [2.42, 4.76, 41.86], [-3.93, 4.17, 41.86], [-2.33, 6.43, 41.86], [-3.95, 7.38, 41.86], [-0.7, 5.48, 41.86], [-5.38, 5.38, 41.86], [-2.48, 2.96, 41.86], [-3.2, 5.35, 40.59], [-1.45, 7.51, 40.59], [0.07, 6.43, 40.41], [-4.73, 6.43, 40.41], [0.15, 2.98, 40.22], [1.6, 5.35, 40.22], [-2.28, 8.1, 38.95], [-2.38, 4.76, 38.95], [0.87, 4.17, 38.95], [-0.73, 1.9, 38.95], [-2.35, 2.85, 38.95], [-5.5, 5.48, 38.95], [-0.58, 5.38, 38.95], [-4.08, 7.48, 38.95], [1.6, 5.35, 37.68], [0.15, 2.98, 37.68], [-4.73, 6.43, 37.5], [0.07, 6.43, 37.5], [-1.45, 7.51, 37.31], [-3.2, 5.35, 37.31], [-0.68, 3.57, 36.04], [2.42, 4.76, 36.04], [-3.93, 4.17, 36.04], [-2.33, 6.43, 36.04], [-3.95, 7.38, 36.04], [-0.7, 5.48, 36.04], [-5.38, 5.38, 36.04], [-2.48, 2.96, 36.04], [-3.2, 5.35, 34.77], [-1.45, 7.51, 34.77], [0.07, 6.43, 34.59], [-4.73, 6.43, 34.59], [0.15, 2.98, 34.41], [1.6, 5.35, 34.41], [-2.27, 8.1, 33.15], [-2.32, 4.72, 33.2], [0.86, 4.17, 33.14], [-0.74, 1.91, 33.12], [-2.36, 2.83, 33.14], [-5.5, 5.48, 33.18], [-0.55, 5.37, 33.14], [-4.08, 7.51, 33.17], [1.61, 5.32, 31.83], [0.16, 2.97, 31.8], [-4.69, 6.45, 31.79], [0.06, 6.35, 31.62], [-1.52, 7.47, 31.46], [-3.14, 5.42, 31.59], [-0.8, 3.58, 30.08], [2.45, 4.75, 30.22], [-3.83, 4.17, 30.5], [-2.28, 6.38, 30.19], [-3.95, 7.34, 30.23], [-0.77, 5.44, 30.25], [-5.29, 5.28, 30.52], [-2.53, 3.02, 30.42], [-3.35, 5.26, 28.9], [-4.93, 6.28, 29.04], [-0.11, 0.98, 28.5]], "relaxed_positions_A": [[-1.6, 6.56, 7.01], [-3.2, 5.61, 6.53], [-3.2, 4.53, 8.25], [-4.8, 3.43, 8.28], [-1.6, 6.79, 9.89], [-3.2, 5.66, 9.87], [-3.2, 4.53, 11.48], [-1.6, 7.92, 11.48], [-1.6, 6.79, 13.08], [-3.2, 5.66, 13.08], [-3.2, 4.53, 14.68], [-4.8, 3.4, 14.68], [-1.6, 6.79, 16.28], [-3.2, 5.66, 16.28], [-3.2, 4.53, 17.88], [-4.8, 3.4, 17.88], [-1.6, 6.79, 19.48], [-3.2, 5.66, 19.48], [-3.2, 4.53, 21.08], [-4.8, 3.4, 21.08], [-1.6, 6.79, 22.7], [-3.2, 5.65, 22.7], [-3.2, 4.52, 24.32], [-1.61, 7.92, 24.32], [-1.63, 6.8, 25.95], [-3.2, 5.63, 25.94], [-3.22, 4.5, 27.6], [-1.63, 7.85, 27.64], [-4.8, 6.56, 7.01], [0.0, 1.09, 6.53], [0.0, 0.0, 8.25], [1.6, 3.43, 8.28], [-4.8, 6.79, 9.89], [0.0, 1.13, 9.87], [0.0, 0.0, 11.48], [1.6, 3.4, 11.48], [1.6, 2.26, 13.08], [0.0, 1.13, 13.08], [0.0, 0.0, 14.68], [1.6, 3.4, 14.68], [1.6, 2.26, 16.28], [0.0, 1.13, 16.28], [0.0, 0.0, 17.88], [1.6, 3.4, 17.88], [1.6, 2.26, 19.48], [0.0, 1.13, 19.48], [0.0, 0.0, 21.08], [1.6, 3.4, 21.08], [-4.8, 6.79, 22.66], [0.0, 1.13, 22.66], [-3.2, 9.05, 24.24], [1.61, 3.4, 24.25], [-4.79, 6.75, 25.8], [0.01, 1.12, 25.81], [-0.0, 0.03, 27.43], [1.59, 3.4, 27.37], [-1.6, 2.03, 7.01], [0.0, 5.61, 6.53], [0.0, 4.53, 8.25], [-1.6, 3.43, 8.28], [-1.6, 2.26, 9.89], [0.0, 5.66, 9.87], [0.0, 4.53, 11.48], [-1.6, 3.4, 11.48], [-1.6, 2.26, 13.08], [0.0, 5.66, 13.08], [0.0, 4.53, 14.68], [-1.6, 3.4, 14.68], [-1.6, 2.26, 16.28], [0.0, 5.66, 16.28], [0.0, 4.53, 17.88], [-1.6, 3.4, 17.88], [-1.6, 2.26, 19.48], [0.0, 5.66, 19.48], [0.0, 4.53, 21.08], [-1.6, 3.4, 21.08], [-1.6, 2.27, 22.69], [0.0, 5.67, 22.68], [0.01, 4.53, 24.28], [-1.59, 3.41, 24.31], [-1.56, 2.28, 25.92], [0.0, 5.74, 25.88], [-0.02, 4.34, 27.12], [-1.56, 3.41, 27.61], [0.41, 2.8, 49.5], [-4.72, 6.41, 48.9], [-3.25, 5.36, 48.94], [-0.67, 3.54, 48.13], [2.46, 4.72, 47.58], [-3.76, 4.17, 47.58], [-2.3, 6.24, 47.58], [-3.85, 7.38, 47.65], [-0.76, 5.39, 47.63], [-5.35, 5.26, 47.66], [-2.45, 3.01, 47.63], [-3.25, 5.36, 46.3], [-1.47, 7.5, 46.54], [0.11, 6.39, 46.37], [-4.75, 6.42, 46.15], [0.16, 2.95, 46.1], [1.59, 5.33, 46.07], [-2.26, 8.06, 44.82], [-2.32, 4.7, 44.74], [0.84, 4.15, 44.81], [-0.75, 1.91, 44.81], [-2.37, 2.83, 44.8], [-5.53, 5.44, 44.77], [-0.57, 5.38, 44.8], [-4.08, 7.48, 44.77], [1.59, 5.34, 43.53], [0.14, 2.97, 43.53], [-4.74, 6.42, 43.35], [0.06, 6.42, 43.34], [-1.46, 7.49, 43.16], [-3.21, 5.34, 43.16], [-0.69, 3.56, 41.89], [2.41, 4.75, 41.89], [-3.94, 4.15, 41.89], [-2.34, 6.41, 41.89], [-3.96, 7.37, 41.89], [-0.71, 5.46, 41.89], [-5.39, 5.37, 41.89], [-2.49, 2.94, 41.89], [-3.21, 5.34, 40.62], [-1.46, 7.49, 40.62], [0.06, 6.42, 40.44], [-4.74, 6.42, 40.44], [0.14, 2.97, 40.25], [1.59, 5.34, 40.25], [-2.29, 8.08, 38.98], [-2.39, 4.75, 38.98], [0.86, 4.15, 38.98], [-0.74, 1.89, 38.98], [-2.36, 2.84, 38.98], [-5.51, 5.46, 38.98], [-0.59, 5.37, 38.98], [-4.09, 7.47, 38.98], [1.59, 5.34, 37.71], [0.14, 2.97, 37.71], [-4.74, 6.42, 37.53], [0.06, 6.42, 37.53], [-1.46, 7.49, 37.35], [-3.21, 5.34, 37.35], [-0.69, 3.56, 36.08], [2.41, 4.75, 36.08], [-3.94, 4.15, 36.08], [-2.34, 6.41, 36.08], [-3.96, 7.37, 36.08], [-0.71, 5.46, 36.08], [-5.39, 5.37, 36.08], [-2.49, 2.94, 36.08], [-3.21, 5.34, 34.81], [-1.46, 7.49, 34.81], [0.06, 6.42, 34.62], [-4.74, 6.42, 34.62], [0.14, 2.97, 34.44], [1.59, 5.34, 34.44], [-2.28, 8.08, 33.17], [-2.34, 4.71, 33.21], [0.85, 4.16, 33.16], [-0.75, 1.89, 33.15], [-2.37, 2.82, 33.18], [-5.51, 5.46, 33.21], [-0.57, 5.36, 33.17], [-4.09, 7.49, 33.19], [1.6, 5.31, 31.86], [0.15, 2.96, 31.84], [-4.7, 6.44, 31.81], [0.05, 6.34, 31.64], [-1.52, 7.46, 31.49], [-3.15, 5.41, 31.6], [-0.8, 3.55, 30.12], [2.43, 4.75, 30.23], [-3.84, 4.15, 30.5], [-2.29, 6.36, 30.21], [-3.97, 7.34, 30.25], [-0.78, 5.42, 30.27], [-5.31, 5.27, 30.54], [-2.54, 3.01, 30.45], [-3.36, 5.28, 28.91], [-4.95, 6.28, 29.06], [-0.12, 0.99, 28.51]], "largest_force_eV_per_A": 0.043}, "notes_on_the_results": {"warnings": ["ZnAl₂O₄'s bare levels, and so the dipole, are those of its partly filled plane, and may be far from a real surface's. So may the line-up, where the crystals hardly bond.", "The joined cell has rearranged, moving an atom of O in ZnAl₂O₄ by 2.0 Å, and another search could end elsewhere."]}, "run_times": ["structure search with the learned potential PET-MAD and D3 (182 atoms): 501 s on 16 vCPUs (Intel Xeon).", "r²SCAN+rVV10 potentials and edges of a bulk crystal in our DFT code, 2 runs (2 to 14 atoms): 6 to 7 s each on 16 vCPUs (AMD EPYC, Intel Xeon).", "HSE06 band edges of a bulk crystal in our DFT code, 2 runs (2 to 14 atoms): 7 to 9 s each on 16 vCPUs (AMD EPYC, Intel Xeon).", "r²SCAN+rVV10 relaxation of a slab in our DFT code, 3 runs (84 to 182 atoms): 54 to 470 s each on 16 vCPUs (Intel Xeon).", "r²SCAN+rVV10 single point of a slab in our DFT code, 3 runs (84 to 182 atoms): 59 to 237 s each on 16 vCPUs (Intel Xeon)."]}